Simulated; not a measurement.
{"step": "SiF2(CH3)2* → SiF2CH3* + CH3*", "face": "W(110)", "method": "r²SCAN+rVV10 single points in two plane-wave PAW programs, our DFT code and VASP 6.6.1 (at 600 eV, mostly on its GW or hard potentials, with real-space projectors and from a rough start in RPBE), on a saddle and the minima on its two sides, as rev-vdW-DF2 made them from a learned potential's path. They share the slab of 64 atoms, the k-mesh and the smearing. Both values are without spin, so that they can be compared. rev-vdW-DF2 found no moment at the saddle, though r²SCAN may have a lower, magnetic state. The minima needn't be the lowest states of the reactants and products, and a star marks what is adsorbed. This tests the programs, and says nothing of the functional's own error.", "bonded": {"before": "F to 1 W", "top": "C to 1 W; H to 1 W; Si to 2 W; F to 1 W", "after": "C to 2 W; H to 1 W; Si to 3 W; F to 1 W"}, "top_above_the_minimum_before_it_eV": {"our DFT code": 0.507, "VASP": 0.501, "difference": "0.006 eV, 1.2% of their mean size"}, "top_above_the_minimum_after_it_eV": {"our DFT code": 1.117, "VASP": 1.124, "difference": "0.007 eV, 0.6% of their mean size"}, "run_times": ["r²SCAN+rVV10 single point on a slab in our DFT code, with a search for lower electronic states, 3 runs (75 atoms): 173 to 238 s each on 16 vCPUs (AMD EPYC)."]}